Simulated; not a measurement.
{"subject": "Diffusion of N as an interstitial along the Σ9 (221)[1-10] symmetric tilt boundary of RuAl (CsCl type)", "series": ["Interstitials diffusing along the Σ9 (221)[1-10] symmetric tilt boundary of RuAl (CsCl type), in which the moving element changes", "Diffusion of N as an interstitial along grain boundaries of RuAl (CsCl type), in which the boundary changes"], "method": "Plane-wave PAW r²SCAN, at a cutoff of 510 eV, with no spin–orbit coupling, zero-point energy, tunnelling or entropy. The periodic cell has 144 sites and one defect, 8.9 Å from its images. Its size is fixed, as are the atoms at its second boundary, 12.2 Å away. The perfect crystal's cell has 128 sites, and meshes that are about as dense. A learned potential proposed the defect's forms and the hops between them, some of several atoms at once, within about 4.5 Å of the boundary. An optimiser of ours then relaxed on r²SCAN's forces the forms that might be lowest, and the forms and saddles of the lowest routes, aiming at 0.03 eV/Å, on 5 k-points and with a Gaussian smearing of 0.25 eV. Those runs had no spin. For some lesser hop it found only a path that stays under the route's top, and no saddle. Hops in which atoms pass from site to site in a ring round the cell, or that take an antisite about half its width from the rest of the defect, were left out. Each relaxed hop was traced from end to end, in steps that move no atom by more than about 1 Å, so a short one may have no points but its ends and its top. No frequencies were calculated. Each energy is a single point on 30 k-points, with a search for lower electronic states, extrapolated from a smearing of 0.15 eV. There the program solves a few k-points and interpolates to the rest, and the search's trials take a coarser mesh. The other methods are such single points on r²SCAN's deciding structures, on 30 k-points, scaled to their own volume of RuAl: PBEsol (480 eV, lengths × 0.9975) and RPBE (480 eV, lengths × 1.0131). Lengths, charges and moments are r²SCAN's. A route is a chain of hops that carries N on without end, at least partly along the named direction, and its migration barrier is its highest point over that defect's lowest form. Each migration barrier counts from the lowest state in its own cell, so where the boundary binds the mover it can have a higher one than the crystal and still carry more.", "known_errors": "In random cases without a gap, a second search, twice as hard and on another potential, changed the easiest direction's value by 0.03 eV on average (2% of the mean value), and by over 0.1 eV in 4 of 32, and the other direction's by 0.02 eV on average (1% of the mean value), and by over 0.1 eV in 3 of 32. In tests, mostly of metals' grain boundaries, a new search in a cell of about twice the area changed the easiest direction's value by 0.15 eV on average (8% of the mean value), and by over 0.1 eV in 7 of 12, and the other direction's by 0.13 eV on average (6% of the mean value), and by over 0.1 eV in 3 of 11. One ordered boundary or interface at 0 K isn't a real one, which is more disordered and has many routes.", "lab_check": "Too few measurements could be compared to pass or fail our migration barriers in conducting compounds. The mean error of r²SCAN was 1.56 eV for 3 loosely measured activation energies of guests in films of TiN (205% of their size, with all of ours too high). Such measurements disagree widely, and a film may have open gaps between its grains.", "clean_boundary": {"method": "r²SCAN", "crystal": "CsCl type", "sigma": 9, "disorientation_deg": 38.94, "energy_J_m2": 1.582, "excess_volume_A": 0.28, "work_of_separation_J_m2": 3.98, "roomiest_hole_radius_A": 2.03, "roomiest_hole_radius_in_the_bulk_A": 1.67, "repeat_in_coincidence_cells": 1, "found_by": "A search of 1,009 trials on interatomic potentials, ranked by the learned PET-MAD, varied the grains' slide, the boundary's number of atoms and its repeat, at the crystal's composition. r²SCAN relaxed the lowest candidates, and this is the lowest of those that ended soundly, or the simplest that ties with it. Another form lies within 3% of its energy."}, "in_the_perfect_crystal": [{"defect": "N as an interstitial", "searched": {"PET-MAD": {"starts": 23, "forms": 2, "paths": 15}, "r²SCAN": {"forms": 2, "paths": 1}}, "forms": [{"form": "A", "N": {"neighbours_A": {"Al": [1.83, 1.83], "Ru": [2.1, 2.1, 2.1, 2.1]}, "next_atom_beyond_those_A": 3.36, "Voronoi_volume_A3": 8.0, "Bader_charge_e": -1.76}, "over_the_lowest_form_eV": {"r²SCAN": 0.0}}, {"form": "B", "N": {"neighbours_A": {"Ru": [1.79, 1.79], "Al": [2.21, 2.21, 2.21, 2.21]}, "next_atom_beyond_those_A": 3.33, "Voronoi_volume_A3": 8.7, "Bader_charge_e": -1.59}, "over_the_lowest_form_eV": {"r²SCAN": 1.58}}], "main_hops": [{"hop": 1, "between_forms": ["A", "B"], "atoms_that_move_A": [["N", 1.49]], "N_at_the_top": {"neighbours_A": {"Ru": [1.83, 1.83], "Al": [1.97, 1.97]}, "next_atom_beyond_those_A": 2.59, "Voronoi_volume_A3": 8.9, "Bader_charge_e": -1.58}, "top_over_its_two_ends_eV": {"r²SCAN": [1.97, 0.39]}, "top_over_the_lowest_form_eV": {"r²SCAN": 1.97}}], "lowest_route_in_any_direction": {"hops_in_a_repeat": 2, "repeat_A": 2.98, "highest_hop": 1, "migration_barrier_eV": {"r²SCAN": 1.97, "PBEsol": 1.8, "RPBE": 1.64}}}], "at_the_boundary": [{"defect": "N as an interstitial", "searched": {"PET-MAD": {"starts": 88, "forms": 22, "paths": 268}, "r²SCAN": {"forms": 8, "paths": 15, "further_tops_looked_at": 6}}, "forms": [{"form": "A", "N": {"height_A": 1.19, "neighbours_A": {"Al": [1.92, 1.97], "Ru": [2.0, 2.03, 2.03]}, "next_atom_beyond_those_A": 3.22, "Voronoi_volume_A3": 10.0, "Bader_charge_e": -1.61}, "over_the_lowest_form_eV": {"r²SCAN": 0.0}}, {"form": "B", "N": {"height_A": 1.34, "neighbours_A": {"Al": [1.97, 2.06], "Ru": [2.01, 2.09, 2.12, 2.18]}, "next_atom_beyond_those_A": 3.15, "Voronoi_volume_A3": 9.4, "Bader_charge_e": -1.56}, "over_the_lowest_form_eV": {"r²SCAN": 0.22}}, {"form": "C", "N": {"height_A": 0.13, "neighbours_A": {"Al": [1.79], "Ru": [1.89, 1.96, 1.96]}, "next_atom_beyond_those_A": 3.03, "Voronoi_volume_A3": 10.9, "Bader_charge_e": -1.31}, "atoms_between_sites": ["Al", "N"], "host_atoms_well_off_their_sites": 1, "over_the_lowest_form_eV": {"r²SCAN": 0.44}}, {"form": "D", "N": {"height_A": 0.0, "neighbours_A": {"Al": [1.97, 2.04, 2.04, 2.22], "Ru": [2.11, 2.12]}, "next_atom_beyond_those_A": 3.05, "Voronoi_volume_A3": 9.4, "Bader_charge_e": -1.96}, "over_the_lowest_form_eV": {"r²SCAN": 0.9}}, {"form": "E", "N": {"height_A": 2.65, "neighbours_A": {"Al": [1.84, 1.84], "Ru": [2.07, 2.07, 2.09, 2.15]}, "next_atom_beyond_those_A": 3.1, "Voronoi_volume_A3": 8.1, "Bader_charge_e": -1.76}, "over_the_lowest_form_eV": {"r²SCAN": 0.95}}, {"form": "F", "N": {"height_A": 2.09, "neighbours_A": {"Al": [1.84, 1.84], "Ru": [2.09, 2.09, 2.1, 2.17]}, "next_atom_beyond_those_A": 3.12, "Voronoi_volume_A3": 8.3, "Bader_charge_e": -1.75}, "over_the_lowest_form_eV": {"r²SCAN": 1.14}}], "main_hops": [{"hop": 1, "between_forms": ["B", "A"], "atoms_that_move_A": [["N", 1.61]], "N_at_the_top": {"height_A": 1.3, "neighbours_A": {"Al": [1.93], "Ru": [1.96, 2.05, 2.15]}, "next_atom_beyond_those_A": 2.51, "Voronoi_volume_A3": 10.0, "Bader_charge_e": -1.31}, "top_over_its_two_ends_eV": {"r²SCAN": [0.38, 0.6]}, "top_over_the_lowest_form_eV": {"r²SCAN": 0.6}}, {"hop": 2, "between_forms": ["D", "C"], "atoms_that_move_A": [["N", 1.57]], "N_at_the_top": {"height_A": 0.25, "neighbours_A": {"Al": [1.85, 2.27], "Ru": [1.92, 2.02]}, "next_atom_beyond_those_A": 2.66, "Voronoi_volume_A3": 10.9, "Bader_charge_e": -1.51}, "top_over_its_two_ends_eV": {"r²SCAN": [0.42, 0.88]}, "top_over_the_lowest_form_eV": {"r²SCAN": 1.32}}, {"hop": 3, "between_forms": ["C", "C"], "atoms_that_move_A": [["N", 1.83]], "N_at_the_top": {"height_A": 0.19, "neighbours_A": {"Ru": [1.85, 1.87, 1.9], "Al": [2.14, 2.22]}, "next_atom_beyond_those_A": 2.7, "Voronoi_volume_A3": 9.2, "Bader_charge_e": -1.46}, "top_over_its_two_ends_eV": {"r²SCAN": [1.04, 1.04]}, "top_over_the_lowest_form_eV": {"r²SCAN": 1.48}}, {"hop": 4, "between_forms": ["E", "A"], "atoms_that_move_A": [["N", 2.18]], "N_at_the_top": {"height_A": 1.71, "neighbours_A": {"Al": [1.79], "Ru": [1.8, 1.98]}, "next_atom_beyond_those_A": 2.34, "Voronoi_volume_A3": 10.6, "Bader_charge_e": -1.45}, "top_over_its_two_ends_eV": {"r²SCAN": [1.0, 1.95]}, "top_over_the_lowest_form_eV": {"r²SCAN": 1.95}}, {"hop": 5, "between_forms": ["F", "B"], "atoms_that_move_A": [["N", 2.49]], "N_at_the_top": {"height_A": 1.24, "neighbours_A": {"Ru": [1.88, 2.0], "Al": [1.91, 2.03, 2.14]}, "next_atom_beyond_those_A": 2.65, "Voronoi_volume_A3": 9.5, "Bader_charge_e": -1.73}, "top_over_its_two_ends_eV": {"r²SCAN": [0.83, 1.75]}, "top_over_the_lowest_form_eV": {"r²SCAN": 1.97}}, {"hop": 6, "between_forms": ["F", "E"], "atoms_that_move_A": [["N", 2.05]], "N_at_the_top": {"height_A": 2.62, "neighbours_A": {"Ru": [1.84, 2.08, 2.11], "Al": [1.85]}, "next_atom_beyond_those_A": 2.42, "Voronoi_volume_A3": 9.2, "Bader_charge_e": -1.34}, "top_over_its_two_ends_eV": {"r²SCAN": [0.9, 1.09]}, "top_over_the_lowest_form_eV": {"r²SCAN": 2.04}}], "lowest_route_along_[1-10]": {"hops_in_a_repeat": 4, "repeat_A": {"[1-10]": 4.22, "[11-4]": 0.0}, "highest_hop": 3, "migration_barrier_eV": {"r²SCAN": 1.48, "PBEsol": 1.44, "RPBE": 1.27}}, "lowest_route_along_[11-4]": {"hops_in_a_repeat": 4, "repeat_A": {"[1-10]": 2.11, "[11-4]": 6.33}, "highest_hop": 6, "migration_barrier_eV": {"r²SCAN": 2.04, "PBEsol": 1.99, "RPBE": 1.88}}}], "result": {"in the perfect crystal": {"migration_barrier_eV": {"r²SCAN": 1.97, "PBEsol": 1.8, "RPBE": 1.64}}, "along [1-10]": {"migration_barrier_eV": {"r²SCAN": 1.48, "PBEsol": 1.44, "RPBE": 1.27}}, "along [11-4]": {"migration_barrier_eV": {"r²SCAN": 2.04, "PBEsol": 1.99, "RPBE": 1.88}}, "segregation_energy_eV_negative_if_bound": {"r²SCAN": -0.64, "PBEsol": -0.68, "RPBE": -0.65}, "easiest_top_over_the_lowest_state_in_the_perfect_crystal_eV": {"r²SCAN": 0.84, "PBEsol": 0.76, "RPBE": 0.62}, "easiest_direction_less_the_perfect_crystal_eV": {"r²SCAN": -0.5, "PBEsol": -0.36, "RPBE": -0.37}, "agreement": "The methods agree on the sign. In r²SCAN, PBEsol and RPBE the migration barrier is lower along the boundary. They span 0.14 eV, or 28% of the largest.", "with_the_segregation_energy_counted": {"about": "That difference plus the segregation energy is the change in the activation energy of the flux that this defect carries, while it's dilute and in equilibrium with the perfect crystal. A strongly bound one soon fills its sites, and then gains less. Another defect may carry more.", "easiest_direction_less_the_perfect_crystal_eV": {"r²SCAN": -1.14, "PBEsol": -1.04, "RPBE": -1.02}, "agreement": "The methods agree on the sign. In r²SCAN, PBEsol and RPBE that flux has a lower activation energy along the boundary. They span 0.12 eV, or 11% of the largest."}, "log10_rates": {"about": "The common logarithm of (kT/h) exp(−E/kT), per second, with that migration barrier as E. The prefactor is assumed, and entropies and correlation are left out, so it may be off by a few powers of ten. It's for a defect that is already there.", "at_100_C": {"easiest direction": {"r²SCAN": -7.1, "PBEsol": -6.6, "RPBE": -4.3, "spread": 2.8}, "perfect crystal": {"r²SCAN": -13.7, "PBEsol": -11.4, "RPBE": -9.3, "spread": 4.4}}, "at_400_C": {"easiest direction": {"r²SCAN": 2.1, "PBEsol": 2.4, "RPBE": 3.6, "spread": 1.5}, "perfect crystal": {"r²SCAN": -1.6, "PBEsol": -0.3, "RPBE": 0.9, "spread": 2.5}}}}, "structures": {"of": "N as an interstitial, at the boundary, relaxed in r²SCAN", "cell_A": [[6.328, 6.328, 0.0], [-6.328, 6.328, 0.0], [0.0, 0.0, 24.4298]], "boundary_at_z_A": 12.21, "symbols": "Al Al Ru Ru Al Al Ru Al Al Ru Ru Al Al Ru Al Al Ru Ru Al Al Ru Ru Al Ru Al Ru Al Ru Al Ru Al Ru Al Ru Al Ru Al Ru Al Ru Al Al Ru Ru Al Ru Al Ru Al Ru Al Ru Al Ru Al Ru Al Ru Al Ru Al Ru Ru Al Ru Al Ru Al Ru Al Ru Al Ru Al Ru Al Ru Al Ru Al Ru Al Al Ru Ru Al Ru Al Ru Al Ru Al Ru Al Ru Al Ru Al Ru Al Ru Al Ru Ru Al Ru Al Ru Al Ru Al Ru Al Ru Al Ru Al Ru Al Ru Al Ru Al Al Ru Ru Al Ru Al Ru Al Ru Al Ru Al Ru Al Ru Al Ru Al Ru Al Ru N", "lowest_form_A": [[2.11, 9.14, 0.0], [2.11, 12.05, 0.0], [-0.0, 10.54, 0.0], [-0.0, 7.88, 1.26], [-0.0, 12.6, 1.67], [-0.0, 12.6, 22.76], [-0.0, 7.88, 23.16], [4.22, 2.82, 0.0], [4.22, 5.72, 0.0], [2.11, 4.21, 0.0], [2.11, 1.55, 1.26], [2.11, 6.27, 1.67], [2.11, 6.27, 22.76], [2.11, 1.55, 23.16], [6.33, 9.14, 0.0], [6.33, 12.05, 0.0], [4.22, 10.54, 0.0], [4.22, 7.88, 1.26], [4.22, 12.6, 1.67], [4.22, 12.6, 22.76], [4.22, 7.88, 23.16], [2.11, 11.23, 2.18], [0.0, 9.95, 2.65], [2.11, 8.44, 2.93], [-0.0, 7.01, 3.68], [0.0, 11.96, 4.16], [2.11, 10.51, 4.63], [-0.0, 9.14, 5.08], [2.11, 7.77, 5.54], [-0.0, 6.33, 6.11], [-0.01, 11.2, 6.65], [2.11, 9.83, 7.11], [-0.0, 8.46, 7.57], [2.11, 7.02, 8.04], [2.11, 11.96, 8.52], [-0.03, 10.54, 9.26], [2.11, 9.07, 9.55], [-0.01, 7.76, 10.04], [2.11, 6.5, 10.5], [2.11, 11.12, 10.95], [0.0, 9.85, 12.04], [-0.01, 6.94, 12.24], [2.11, 8.44, 12.24], [2.11, 11.1, 13.48], [2.11, 6.39, 13.94], [-0.01, 7.76, 14.43], [2.11, 9.04, 14.88], [-0.0, 10.54, 15.16], [2.11, 11.97, 15.9], [2.11, 7.04, 16.41], [-0.01, 8.47, 16.88], [2.11, 9.85, 17.32], [-0.0, 11.21, 17.78], [-0.0, 6.34, 18.34], [2.11, 7.78, 18.9], [0.0, 9.15, 19.35], [2.11, 10.52, 19.79], [-0.0, 11.97, 20.27], [-0.0, 7.02, 20.76], [2.11, 8.45, 21.5], [-0.0, 9.95, 21.79], [2.11, 11.24, 22.24], [4.22, 4.9, 2.18], [2.11, 3.62, 2.64], [4.22, 2.12, 2.94], [2.11, 0.68, 3.67], [2.11, 5.64, 4.14], [4.22, 4.19, 4.64], [2.11, 2.81, 5.07], [4.22, 1.44, 5.55], [2.11, -0.02, 6.09], [2.11, 4.91, 6.57], [4.2, 3.51, 7.11], [2.11, 2.08, 7.53], [4.23, 0.68, 8.05], [4.22, 5.64, 8.54], [2.11, 4.16, 9.09], [4.21, 2.7, 9.56], [2.11, 1.38, 10.0], [4.23, 0.03, 10.55], [4.13, 4.76, 11.0], [2.11, 3.46, 12.6], [2.11, 0.62, 12.21], [4.23, 2.11, 12.23], [4.32, 4.79, 13.55], [4.19, 0.08, 13.9], [2.11, 1.42, 14.41], [4.2, 2.7, 14.89], [2.11, 4.24, 15.2], [4.21, 5.67, 15.93], [4.21, 0.69, 16.4], [2.11, 2.14, 16.87], [4.22, 3.52, 17.32], [2.11, 4.89, 17.8], [2.11, 0.0, 18.33], [4.22, 1.46, 18.89], [2.11, 2.82, 19.35], [4.22, 4.2, 19.79], [2.11, 5.64, 20.28], [2.11, 0.69, 20.75], [4.22, 2.12, 21.5], [2.11, 3.62, 21.78], [4.22, 4.91, 22.24], [6.33, 11.23, 2.18], [4.22, 9.95, 2.65], [6.33, 8.44, 2.93], [4.22, 7.01, 3.68], [4.22, 11.96, 4.16], [6.33, 10.52, 4.64], [4.22, 9.14, 5.08], [6.33, 7.77, 5.55], [4.22, 6.33, 6.1], [4.23, 11.2, 6.65], [6.34, 9.83, 7.11], [4.22, 8.46, 7.57], [6.32, 7.01, 8.05], [6.32, 11.97, 8.54], [4.24, 10.54, 9.26], [6.34, 9.03, 9.56], [4.23, 7.76, 10.04], [6.31, 6.36, 10.55], [6.41, 11.09, 11.0], [4.22, 9.84, 12.05], [4.22, 6.94, 12.24], [6.32, 8.44, 12.23], [6.23, 11.12, 13.55], [6.35, 6.41, 13.9], [4.23, 7.76, 14.43], [6.35, 9.03, 14.89], [4.22, 10.54, 15.16], [6.34, 12.0, 15.93], [6.34, 7.02, 16.4], [4.22, 8.47, 16.88], [6.33, 9.85, 17.32], [4.22, 11.21, 17.78], [4.22, 6.34, 18.34], [6.33, 7.78, 18.89], [4.22, 9.15, 19.35], [6.33, 10.52, 19.79], [4.22, 11.97, 20.27], [4.22, 7.02, 20.76], [6.33, 8.45, 21.5], [4.22, 9.95, 21.79], [6.33, 11.24, 22.24], [2.11, 4.65, 11.02]], "top_of_the_easiest_route_A": [[2.11, 9.14, 0.0], [2.11, 12.05, 0.0], [0.0, 10.54, 0.0], [0.0, 7.88, 1.26], [0.0, 12.6, 1.67], [0.0, 12.6, 22.76], [0.0, 7.88, 23.16], [4.22, 2.82, 0.0], [4.22, 5.72, 0.0], [2.11, 4.21, 0.0], [2.11, 1.55, 1.26], [2.11, 6.27, 1.67], [2.11, 6.27, 22.76], [2.11, 1.55, 23.16], [6.33, 9.14, 0.0], [6.33, 12.05, 0.0], [4.22, 10.54, 0.0], [4.22, 7.88, 1.26], [4.22, 12.6, 1.67], [4.22, 12.6, 22.76], [4.22, 7.88, 23.16], [2.11, 11.24, 2.18], [-0.0, 9.96, 2.64], [2.11, 8.46, 2.92], [-0.0, 7.02, 3.67], [0.0, 11.98, 4.14], [2.11, 10.54, 4.63], [0.0, 9.16, 5.07], [2.11, 7.8, 5.53], [-0.0, 6.35, 6.09], [-0.0, 11.25, 6.61], [2.1, 9.87, 7.09], [-0.02, 8.49, 7.56], [2.08, 7.07, 8.02], [2.11, 11.98, 8.52], [-0.04, 10.6, 9.17], [2.05, 9.07, 9.54], [-0.04, 7.76, 10.05], [2.07, 6.43, 10.48], [2.15, 11.1, 10.94], [0.03, 9.78, 11.72], [0.06, 6.86, 12.24], [2.09, 8.44, 12.23], [2.01, 11.05, 13.49], [2.12, 6.38, 13.93], [-0.03, 7.69, 14.44], [2.09, 9.0, 14.9], [-0.04, 10.51, 15.2], [2.12, 11.92, 15.92], [2.1, 6.99, 16.42], [-0.0, 8.44, 16.89], [2.1, 9.8, 17.34], [0.0, 11.18, 17.8], [0.0, 6.3, 18.34], [2.11, 7.76, 18.9], [0.0, 9.12, 19.37], [2.11, 10.5, 19.8], [0.0, 11.95, 20.28], [-0.0, 6.99, 20.76], [2.1, 8.44, 21.51], [-0.0, 9.95, 21.8], [2.11, 11.22, 22.25], [4.22, 4.91, 2.18], [2.11, 3.63, 2.64], [4.22, 2.12, 2.92], [2.11, 0.69, 3.67], [2.11, 5.65, 4.14], [4.22, 4.21, 4.62], [2.11, 2.83, 5.07], [4.22, 1.46, 5.54], [2.11, 0.02, 6.09], [2.11, 4.92, 6.61], [4.22, 3.54, 7.06], [2.12, 2.16, 7.56], [4.22, 0.71, 8.04], [4.22, 5.74, 8.4], [2.15, 4.27, 9.16], [4.22, 2.77, 9.48], [2.15, 1.43, 10.05], [4.22, 0.03, 10.52], [4.22, 5.05, 10.79], [2.07, 3.46, 11.69], [2.05, 0.54, 12.24], [4.22, 1.84, 12.37], [4.22, 4.81, 13.54], [4.22, -0.13, 14.02], [2.14, 1.36, 14.45], [4.22, 2.65, 14.99], [2.14, 4.18, 15.21], [4.22, 5.63, 15.99], [4.22, 0.64, 16.45], [2.11, 2.11, 16.9], [4.22, 3.48, 17.37], [2.11, 4.85, 17.8], [2.11, -0.03, 18.34], [4.22, 1.42, 18.92], [2.11, 2.8, 19.37], [4.22, 4.17, 19.82], [2.11, 5.62, 20.28], [2.11, 0.66, 20.76], [4.22, 2.11, 21.51], [2.11, 3.62, 21.8], [4.22, 4.9, 22.26], [6.33, 11.24, 2.18], [4.22, 9.96, 2.64], [6.33, 8.46, 2.92], [4.22, 7.03, 3.65], [4.22, 11.98, 4.15], [6.33, 10.54, 4.63], [4.22, 9.17, 5.06], [6.33, 7.8, 5.53], [4.22, 6.36, 6.04], [4.22, 11.23, 6.64], [6.33, 9.87, 7.09], [4.22, 8.48, 7.52], [6.35, 7.07, 8.02], [6.33, 11.99, 8.52], [4.22, 10.54, 9.23], [6.38, 9.07, 9.54], [4.22, 7.84, 10.0], [6.37, 6.44, 10.49], [6.29, 11.11, 10.94], [4.22, 9.85, 12.45], [4.22, 7.03, 12.22], [6.35, 8.45, 12.23], [6.42, 11.05, 13.49], [6.33, 6.38, 13.92], [4.22, 7.71, 14.44], [6.35, 9.0, 14.9], [4.22, 10.45, 15.26], [6.32, 11.92, 15.91], [6.34, 6.99, 16.42], [4.22, 8.41, 16.91], [6.33, 9.8, 17.34], [4.22, 11.16, 17.81], [4.22, 6.3, 18.37], [6.33, 7.75, 18.9], [4.22, 9.12, 19.37], [6.33, 10.5, 19.81], [4.22, 11.94, 20.29], [4.22, 6.99, 20.78], [6.33, 8.44, 21.51], [4.22, 9.94, 21.8], [6.33, 11.22, 22.25], [4.17, 3.67, 12.02]]}, "run_times": ["search for forms and paths on the learned potential PET-MAD (145 atoms): 3,868 s on 16 vCPUs (AMD EPYC).", "r²SCAN relaxations of forms, paths and saddles in the DFT code, 33 runs (129 to 145 atoms): 131 to 12,914 s each on 8 vCPUs (AMD EPYC, AMD EPYC 9755, Intel Xeon, Intel Xeon Platinum 8488C).", "search for forms and paths on the learned potential PET-MAD, 16 runs (129 to 145 atoms): 3 to 1,261 s each on 8 vCPUs (AMD EPYC, Intel Xeon).", "r²SCAN single point, with a search for lower electronic states, in the DFT code, 16 runs (129 to 145 atoms): 36 to 74 s each on one H100.", "PBEsol stresses of the perfect crystal, for its lattice, in the DFT code (2 atoms): 5 s on 16 vCPUs (AMD EPYC).", "PBEsol single point, with a search for lower electronic states, in the DFT code, 6 runs (129 to 145 atoms): 23 to 31 s each on one H100.", "RPBE stresses of the perfect crystal, for its lattice, in the DFT code (2 atoms): 5 s on 16 vCPUs (AMD EPYC).", "RPBE single point, with a search for lower electronic states, in the DFT code, 6 runs (129 to 145 atoms): 22 to 40 s each on one H100.", "r²SCAN single point, with a search for lower electronic states, in the DFT code (128 atoms): 307 s on 16 vCPUs (AMD EPYC).", "PBEsol single point, with a search for lower electronic states, in the DFT code (128 atoms): 22 s on one H200.", "RPBE single point, with a search for lower electronic states, in the DFT code (128 atoms): 21 s on one H200."]}